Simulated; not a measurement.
{"formula": "La21Mn8In7C12", "space_group": "Fm-3m", "property": "altermagnetism and spin splitting", "method": {"name": "r²SCAN", "program": "dft", "known_error": "Its classing of a given order agreed with a second analysis for all 137 antiferromagnets in our tests, so it is as sure as the calculated order and structure."}, "notes": ["These values belong to the calculated collinear order, which may well not be the real one, and another order would have others.", "The remaining notes are on the crystal's structure and ground state.", "r²SCAN can give a metal moments that are too large, or that the real one lacks, and can choose the wrong order."], "values": {"is_altermagnet": false, "largest_spin_moment_within_a_sphere_μB": 2.11, "best_other_order_less_best_altermagnet_meV_per_magnetic_atom": -103}, "structure": {"cell": {"a": 16.694}, "sites": [["La", "4a", 0, 0, 0], ["La", "32f", 0.1339, 0.1339, 0.1339], ["La", "48i", 0.5, 0.1688, 0.1688], ["Mn", "32f", 0.3071, 0.3071, 0.3071], ["In", "4b", 0.5, 0.5, 0.5], ["In", "24e", 0.2114, 0, 0], ["C", "48g", 0.1113, 0.25, 0.25]], "relaxed_in": "r²SCAN", "starting_structure": "a guess, made by putting other elements into another crystal's structure, and relaxing or resizing it with learned potentials"}, "ground_state": {"method": "r²SCAN", "program": "dft", "energy_above_hull_meV_per_atom": 15, "magnetic_order": "antiferromagnetic"}, "notes_on_the_results": {"notes": ["In the calculated order, spins are parallel out to 2.70 Å, and opposed in all of the Mn–Mn pairs at 6.44 Å and in all at 6.98 Å. The real crystal's pattern can be another.", "It isn't an altermagnet, since an inversion takes one spin's atoms to the other's, which makes the two spins' bands the same at every k-point. Of the orders that were searched, the best altermagnet lies 103 meV per Mn higher. That compares the best order of each sort on the structure and k-points of the search's rougher runs, and so leaves out what each gains by relaxing.", "The remaining notes are on the crystal's structure and ground state.", "Against the structure on which the magnetic orders were first compared, the lowest one's relaxation shifts atoms by up to 0.06 Å."]}}